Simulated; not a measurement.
{"reaction": "MoCl5 + CH3OH → Mo(CH3O)Cl4 + HCl", "what": "Protolysis in the gas: the CH3O of CH3OH takes the place of Cl on Mo, and that leaves with its H.", "about": "One reaction of two uncharged molecules in the gas. The first is a precursor for atomic layer or chemical vapour deposition, a fragment of one or the product of its earlier exchanges, and the other a co-reactant, etchant, by-product or radical that it may meet. Such reactions run where doses overlap, and are only analogues of those on a surface. The reaction was listed by rule, so the same pair may react faster in another way, and its molecules may never have been made. Each is taken as a monomer, though some, such as BH3 and many of Al's, dimerise. Formulas show which atoms are joined, and no multiple bonds.", "method": {"program": "PySCF 2.15.1, in Gaussian basis sets with density fitting. Elements beyond Kr have scalar-relativistic core potentials, and lighter ones no relativity.", "search": "The learned potential OrbMol-v2 searched each molecule's shapes, conformers and spins. It sought the path from random guesses with the bonds half made, and by drawing the free molecules together, and followed each saddle down on both sides. Isomers of one complex are taken to interconvert freely.", "structures": "The lowest few forms of each molecule and the lowest path's saddles were relaxed in ωB97X-D3(BJ), in def2-TZVP with def2-SVP on C and H. So were that path's intermediates, and the reactants' complex and the deepest one where the potential binds them by over 34 kJ/mol, in one whole spin. That functional also gave the harmonic vibrations (by finite differences), the dipoles, the Mayer bond orders and the Hirshfeld charges, whose free atoms are spherical, spin-restricted Hartree–Fock ones.", "energies": "Single points on those structures in def2-TZVPD, with no counterpoise correction. ωB97M-V is the main method, and each molecule has the spin that is lowest in it. Open shells are unrestricted, and so is a singlet saddle, pair's complex or molecule with a partly filled d shell, where ωB97X-D3(BJ) finds that lower. Those states were tested for stability only in that functional, from which the others start. The d⁰ molecules of Cr, Ru and Os were tested too, unless a doubt says otherwise, but are taken as open shells only where all four functionals prefer that by 8 kJ/mol or more, since exact exchange favours it. Other singlet molecules are restricted and untested. r²SCAN has no exact exchange, and usually puts barriers too low. Spin–orbit coupling is left out, but for the levels of free O, OH and halogen atoms, which are from separate first-order PBE0 runs in our DFT code.", "CCSD(T)": "On restricted Hartree–Fock orbitals with a frozen core, in def2-TZVPP, plus MP2's change on going to def2-QZVPP. It isn't extrapolated to a complete basis. Transition metals' outer s and p shells, and the d shells of Ga to Br and In to I, are correlated in these valence bases with no counterpoise correction, which overbinds their saddles and complexes (by up to 26 kJ/mol, or 39%, in a few tests in MP2).", "thermal_terms": "Ideal gases at 1 bar, of rigid rotors with unscaled harmonic vibrations, each in one conformer. The entropy of modes under about 100 cm⁻¹ is damped by Grimme's formula. All the methods share these terms.", "rates": "Transition-state theory from the free reactants over each saddle, with Eckart's tunnelling. That is in series with their meeting, as hard spheres 5 Å across, and with the products' parting, by detailed balance with such a meeting (or for a single product, with its falling apart at kT/h). They're forward rates, in the limit of high pressure, with any complex in a steady state. An error of 10 kJ/mol changes one eightfold at 300 °C. The shared entropies' error can be tenfold too, and isn't in the spread."}, "known_errors": ["Against measurements on small molecules, ωB97M-V missed three of our five marks. Its reaction enthalpies are off by 7 kJ/mol on average (8%) in 27 cases with no transition metal, which passed, and by 20 (24%) in 14 with one, which missed. Its 16 rates of abstraction are off threefold on average, which passed. Its 12 other rates are off twentyfold, and their changes between like cases by 106%, which missed. The worst are its only two of transition metals: Ti(NMe2)4 with NH3 is ten million times too slow, for no known reason, and Fe(CO)4 with H2, which changes spin, 20,000 times too fast. Its 20 activation energies are off by 7 kJ/mol (42%), which missed. In that order CCSD(T), which lacks that Ti case, is off by 6%, 16%, elevenfold, eightfold and 21%. Four more cases have no calculated rate. Nearly all the rates are of silanes and germanes, and none is of Mo, W, Ru, Rh or Ir, nor of an exchange between centres, a silylation, an addition to an oxo or a transfer of O.", "In 47 random cases with a rate, most of them small, a separate search from other random starts gave one over ten times higher in 1 (2%), by 300,000 times, and over ten times lower in 2.", "DFT refines only the potential's lowest saddle for a stage, unless that fails. "], "molecules": {"MoCl5": {"spin": "doublet", "reacting_bonds": ["Mo–Cl 2.28 Å, order 1.13"], "charges_e": ["Mo +0.65"], "dipole_D": 1.23, "symmetry_number": 2}, "CH3OH": {"spin": "singlet", "reacting_bonds": ["H–O 0.96 Å, order 0.98"], "dipole_D": 1.78, "symmetry_number": 1}, "Mo(CH3O)Cl4": {"spin": "doublet", "reacting_bonds": ["Mo–O 1.76 Å, order 1.16"], "charges_e": ["Mo +0.72"], "dipole_D": 4.65, "symmetry_number": 1}, "HCl": {"spin": "singlet", "reacting_bonds": ["H–Cl 1.28 Å, order 0.99"], "dipole_D": 1.26, "symmetry_number": 1}}, "reaction_enthalpy_at_298_K_kJ_mol": {"ωB97M-V": -48.6, "PW6B95-D3(BJ)": -37.9, "PBE0-D3(BJ)": -37.3, "r²SCAN-D4": -40.9, "CCSD(T)": -45.4, "range": "11.3 kJ/mol, 27% of their mean size", "signs": "agree"}, "of_which_zero_point_kJ_mol": -10.2, "reaction_entropy_at_298_K_J_mol_K": -9.9, "ωB97M-V_reaction_free_energy_at_1_bar_kJ_mol": {"100 °C": -44.5, "200 °C": -43.1, "300 °C": -41.7, "400 °C": -40.4}, "paths": [{"whole_spin": "doublet", "tries": 192, "path": "The lowest found. A lower one may exist.", "stages": [{"saddle_between": "the reactants' complex and the products' complex, by descents in DFT", "imaginary_mode_cm-1": "903i", "enthalpy_over_the_free_reactants_at_298_K_kJ_mol": {"ωB97M-V": -1.7, "PW6B95-D3(BJ)": 2.0, "PBE0-D3(BJ)": -4.2, "r²SCAN-D4": -15.7, "CCSD(T)": -0.3, "range": "17.7 kJ/mol, of values near zero", "signs": "too near zero to tell"}, "of_which_zero_point_kJ_mol": -8.9, "entropy_at_298_K_J_mol_K": -169.2, "parting": ["Mo–Cl 2.63 Å, order 0.56", "H–O 1.33 Å, order 0.28"], "forming": ["Mo–O 1.96 Å, order 0.74", "H–Cl 1.45 Å, order 0.64"], "charge_on_the_first_reactants_atoms_e": -0.07, "spin_on_them": 1.0, "structure_Å": "Mo 0.00 0.00 0.00; Cl 1.14 0.45 1.85; Cl 1.88 0.45 -1.26; Cl 0.18 -2.18 -0.37; Cl -1.44 0.02 -2.20; Cl -1.93 -0.27 1.20; C 0.16 3.01 -0.55; H 0.75 3.12 0.37; H -0.54 3.84 -0.66; H 0.84 2.95 -1.41; O -0.61 1.80 -0.46; H -1.21 1.28 -1.52"}], "lowest_complexes_found": [{"what": "the reactants' complex", "enthalpy_over_the_free_reactants_at_298_K_kJ_mol": {"ωB97M-V": -70.4, "PW6B95-D3(BJ)": -66.4, "PBE0-D3(BJ)": -63.6, "r²SCAN-D4": -67.4, "range": "6.8 kJ/mol, 10% of their mean size", "signs": "agree"}, "entropy_at_298_K_J_mol_K": -159.0, "parting": ["Mo–Cl 2.31 Å, order 1.05", "H–O 0.97 Å, order 0.93"], "forming": ["Mo–O 2.29 Å, order 0.32", "H–Cl 2.47 Å, order 0.03"], "charge_on_the_first_reactants_atoms_e": -0.17, "spin_on_them": 1.0}]}], "rates": {"°C": [100, 200, 300, 400], "log10_rate_constant_cm3_per_molecule_and_s": {"ωB97M-V": [-15.1, -14.9, -14.8, -14.7], "PW6B95-D3(BJ)": [-15.4, -15.2, -15.0, -14.9], "PBE0-D3(BJ)": [-14.7, -14.6, -14.5, -14.4], "r²SCAN-D4": [-13.1, -13.4, -13.5, -13.6], "CCSD(T)": [-15.2, -15.0, -14.9, -14.7], "range": [2.3, 1.8, 1.5, 1.3]}, "ωB97M-V_log10_chance_per_collision": [-5.7, -5.6, -5.5, -5.4], "ωB97M-V_limited_at_300_°C_by": "a saddle", "ωB97M-V_tunnelling_factor_at_the_highest_saddle": [0.9, 0.89, 0.9, 0.9]}, "run_times": ["search over shapes, conformers and spins, with the learned potential OrbMol-v2, 4 runs (2 to 10 atoms): 10 to 32 s each on 4 vCPUs (AMD EPYC, Intel Xeon).", "ωB97X-D3(BJ) relaxations and vibrations, and single points in four functionals, in PySCF (6 atoms): 1,621 s on 16 vCPUs (AMD EPYC).", "ωB97X-D3(BJ) relaxations and vibrations, and single points in four functionals, in PySCF, 2 runs (2 to 6 atoms): 8 to 31 s each on 4 vCPUs (AMD EPYC).", "ωB97X-D3(BJ) relaxations and vibrations, and single points in four functionals, in PySCF (10 atoms): 2,226 s on 8 vCPUs (AMD EPYC).", "search for a reaction's path, with the learned potential OrbMol-v2, 2 runs (12 atoms): 181 to 456 s each on 16 vCPUs (AMD EPYC, Intel Xeon).", "ωB97X-D3(BJ) saddle search and vibrations, and single points in four functionals, in PySCF (12 atoms): 4,968 s on 8 vCPUs (AMD EPYC).", "ωB97X-D3(BJ) relaxation of a complex, its vibrations, and single points in four functionals, in PySCF (12 atoms): 3,392 s on 8 vCPUs (AMD EPYC).", "CCSD(T) in a triple-zeta basis, and MP2 in that and a quadruple-zeta one, in PySCF, 2 runs (10 to 12 atoms): 7,297 to 21,793 s each on 32 vCPUs (AMD EPYC).", "CCSD(T) in a triple-zeta basis, and MP2 in that and a quadruple-zeta one, in PySCF (6 atoms): 2,445 s on 16 vCPUs (AMD EPYC).", "CCSD(T) in a triple-zeta basis, and MP2 in that and a quadruple-zeta one, in PySCF, 2 runs (2 to 6 atoms): 4 to 21 s each on 4 vCPUs (AMD EPYC)."]}